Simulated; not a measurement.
{"material": "P2₁/m ZrSe₃(001) on Ibam Ba₂ZnBi₂(011)", "family": "junctions of semiconductors and insulators", "design": {"substrate": "Ba2ZnBi2", "film": "ZrSe3", "fit": 1}, "method": "One abrupt interface between two stoichiometric slabs in vacuum, at 0 K, with the film strained to the substrate. Indices are on the axes of each space group's standard setting. Each crystal was relaxed beforehand in r²SCAN+rVV10 in VASP. The learned potential PET-MAD ranked its faces and endings, and with D3 chose the arrangement, and but for magnetic metals and some other magnets set the film's thinning and inner displacements and each slab's far face, which DFT holds as they are. r²SCAN+rVV10 in our DFT code (PAW, 480 eV, dipole correction) relaxed up to 6 Å on each side of the interface, and the same atoms of each slab alone, for up to three pairs of endings. The values are those of the pair with the highest work of separation less the cost of its two cuts, which is the potential's less what the bare slabs gain in DFT. Band edges are those of the unstrained bulk crystals in HSE06, plus any spin–orbit shift from r²SCAN in VASP, lined up by the atoms' potentials in each slab's middle, and followed to the interface along any field there.", "check_against_measurements": {"summary": "The valence offsets were compared with published measurements on 103 pairs, whatever face was measured, and the conduction offsets on 40, many of them derived from measured gaps. They were 0.91 and 0.93 eV off (root mean square). Half of the valence offsets were within 0.38 eV, but 19 missed by over 1 eV, and the worst by 3.9 eV. Sorted afterwards, those with a face that is said to be made neutral by a partly filled plane, or with a warning of a field, did no better than predicting no change, and those with a gap of over 6 eV were about 1.2 eV off. The work and the dipole are unchecked. About a fifth of the library was added after this comparison: most of its magnets, ordered alloys and semimetals, every crystal of over 24 atoms, and those with Pr, Nd or a noble gas.", "properties": {"valence offset": {"bar": "missed, with a mean error in a change of 0.92 eV, against a bar of 0.35 and 1.76 for predicting no change", "least_change_taken_as_resolved": "0.95 eV"}, "conduction offset": {"bar": "missed, with a mean error in a change of 0.70 eV, against a bar of 0.35 and 1.42 for predicting no change", "least_change_taken_as_resolved": "0.95 eV"}}}, "known_limit": "Our DFT code often warns that a k-mesh, which is shifted off Γ, lacks the crystal's symmetry. For 107 bulk crystals with that warning, the HSE06 gaps were within 0.1 eV of VASP's. Its effect on the slabs is untested.", "warnings": ["Spin–orbit coupling may close or invert Ba₂ZnBi₂'s gap, which these edges don't allow for, so they may be out by a few tenths of an eV.", "Nothing tests how far the two crystals would react in time, or whether this interface could be grown. Other faces, endings or oxygen contents can give very different values."], "caution": "Some of these results are doubtful; see the notes after them.", "substrate": {"formula": "Ba2ZnBi2", "space_group": "Ibam", "lattice_lengths_A": [7.304, 14.387, 7.094], "face": "(011)", "cells_in_the_ending": 1, "outer_planes_before_relaxing": "BaBi, Zn at 0.9 Å, BaBi at 1.7 Å", "on_the_relaxed_bare_face": "each element's outermost atom lies at a depth of 0.0 Å for Bi, 0.3 Å for Ba and 0.5 Å for Zn", "hse06_gap_eV": 0.03, "r2scan_rvv10_gap_without_spin_orbit_coupling_eV": 0.37, "spin_orbit_coupling_included": true, "bare_ionisation_energy_eV": 3.09, "bare_electron_affinity_eV": 3.05}, "film": {"formula": "ZrSe3", "space_group": "P2_1/m", "lattice_lengths_A": [5.418, 3.761, 9.544], "face": "(001)", "cells_in_the_ending": 1, "outer_planes_before_relaxing": "Se₂, Zr at 1.7 Å, Se at 2.6 Å", "on_the_relaxed_bare_face": "each element's outermost atom lies at a depth of 0.0 Å for Se and 1.7 Å for Zr", "note": "The lattice lengths are the unstrained crystal's, and the bare levels the strained film's.", "hse06_gap_eV": 0.95, "r2scan_rvv10_gap_without_spin_orbit_coupling_eV": 0.56, "spin_orbit_coupling_included": true, "bare_ionisation_energy_eV": 5.61, "bare_electron_affinity_eV": 4.67}, "fit": "6 cells of ZrSe₃(001) on 2 of Ba₂ZnBi₂(011), with [010] along [100], in 117.2 Å² and 214 atoms; the film is strained by −1.3% and −2.9% in the plane and +1.8% along its normal", "values": {"valence_offset_eV": -1.34, "conduction_offset_eV": -0.43, "work_of_separation_J_per_m2": 1.01, "shortest_distance_across_A": 2.58, "interface_dipole_eV": 1.19, "alignment": "a broken gap (type III), with the lower conduction edge in ZrSe₃ and the higher valence edge in Ba₂ZnBi₂"}, "standard_errors": {"valence_offset_eV": 0.2, "conduction_offset_eV": 0.2, "interface_dipole_eV": 0.2}, "definitions": {"valence_offset_eV": "The film's valence edge less the substrate's.", "conduction_offset_eV": "The film's conduction edge less the substrate's.", "work_of_separation_J_per_m2": "The energy to part the interface into two relaxed slabs, with the film still strained.", "shortest_distance_across_A": "The shortest distance between an atom of the substrate and one of the film.", "interface_dipole_eV": "How far joining raises the film's levels against the substrate's, from where a common vacuum level puts them.", "standard_errors": "Rough allowances for tied endings, a field in a slab, charge in r²SCAN's bands or a semimetal's gap on the k-mesh. They aren't statistical, and leave out the method's own error."}, "search": ["the learned potential PET-MAD, with D3's dispersion, relaxed 32 placings, and has a work of separation of 0.99 J/m² for this one", "Ba₂ZnBi₂ ends, before relaxing and in one cell of its face, in BaBi, Zn at 0.9 Å, BaBi at 1.7 Å", "ZrSe₃ ends, before relaxing and in one cell of its face, in Se₂, Zr at 1.7 Å, Se at 2.6 Å"], "other_endings": [], "bonding": "shortest distance across 2.58 Å (Se–Zn, the film's atom first); contacts within 1.17 times their covalent radii and 0.7 Å of both atoms' shortest: Se–Zn 1.7 per nm² at 2.58–2.63 Å, Se–Ba 11.9 per nm² at 3.13–3.76 Å", "structure": {"cell_A": [[7.304, 0.0, 0.0], [0.0, 16.041, 0.0], [0.0, 0.0, 64.0]], "symbols": "Bi Ba Zn Ba Bi Bi Ba Zn Ba Bi Bi Ba Zn Ba Bi Bi Ba Zn Ba Bi Bi Ba Zn Ba Bi Bi Ba Zn Ba Bi Bi Ba Zn Ba Bi Bi Ba Zn Ba Bi Bi Ba Zn Ba Bi Bi Ba Zn Ba Bi Bi Ba Zn Ba Bi Bi Ba Zn Ba Bi Bi Ba Zn Ba Bi Bi Ba Zn Ba Bi Se Se Zr Se Se Zr Se Se Se Se Zr Se Se Zr Se Se Se Se Zr Se Se Zr Se Se Se Se Zr Se Se Zr Se Se Se Se Zr Se Se Zr Se Se Se Se Zr Se Se Zr Se Se Se Se Zr Se Se Zr Se Se Se Se Zr Se Se Zr Se Se Se Se Zr Se Se Zr Se Se Se Se Zr Se Se Zr Se Se Se Se Zr Se Se Zr Se Se Se Se Zr Se Se Zr Se Se Se Se Zr Se Se Zr Se Se Se Se Zr Se Se Zr Se Se Se Se Zr Se Se Zr Se Se Se Se Zr Se Se Zr Se Se Se Se Zr Se Se Zr Se Se Se Se Zr Se Se Zr Se Se", "substrate_atoms": 70, "positions_from_the_learned_potential_A": [[5.77, 3.57, 7.69], [2.05, 3.3, 7.98], [6.79, 5.76, 8.7], [5.77, 0.45, 9.42], [2.15, 0.1, 9.55], [1.48, 5.23, 10.89], [5.04, 4.83, 11.19], [7.27, 7.41, 11.85], [1.51, 1.92, 12.6], [5.18, 1.63, 12.75], [5.78, 6.74, 14.18], [2.14, 6.45, 14.33], [3.65, 0.96, 15.06], [5.79, 3.49, 15.79], [2.12, 3.2, 15.93], [5.18, 0.29, 17.36], [5.16, 8.02, 17.51], [3.65, 2.53, 18.24], [1.51, 5.06, 18.97], [5.18, 4.77, 19.11], [2.12, 1.86, 20.55], [5.79, 1.57, 20.69], [3.65, 4.1, 21.42], [5.79, 6.63, 22.15], [2.12, 6.34, 22.29], [5.16, 3.47, 23.72], [1.48, 3.26, 23.99], [4.0, 5.63, 24.92], [5.07, 0.07, 25.1], [5.24, 8.02, 25.64], [2.32, 5.02, 26.92], [6.29, 5.16, 28.1], [2.75, 6.96, 28.68], [2.93, 2.04, 28.44], [6.91, 1.48, 27.58], [2.12, 11.59, 7.69], [5.7, 11.32, 7.98], [3.14, 13.78, 8.7], [2.12, 8.47, 9.42], [5.8, 8.12, 9.55], [5.13, 13.25, 10.89], [1.38, 12.85, 11.19], [3.62, 15.43, 11.85], [5.16, 9.94, 12.6], [1.53, 9.65, 12.75], [2.12, 14.76, 14.18], [5.79, 14.47, 14.33], [0.0, 8.98, 15.06], [2.14, 11.51, 15.79], [5.78, 11.22, 15.93], [1.53, 8.31, 17.36], [1.51, 16.04, 17.51], [0.0, 10.55, 18.24], [5.16, 13.08, 18.97], [1.53, 12.79, 19.11], [5.78, 9.88, 20.55], [2.14, 9.59, 20.69], [0.0, 12.12, 21.42], [2.14, 14.65, 22.15], [5.78, 14.36, 22.29], [1.49, 11.51, 23.76], [5.12, 11.29, 24.01], [0.27, 13.69, 24.9], [1.45, 8.06, 25.1], [1.56, 0.01, 25.67], [5.94, 13.12, 26.96], [2.56, 13.16, 28.07], [6.32, 15.12, 28.7], [6.62, 10.09, 28.39], [3.3, 9.4, 27.62], [6.55, 6.22, 56.31], [6.57, 9.22, 56.31], [1.08, 10.4, 54.65], [1.08, 7.73, 53.66], [6.56, 10.4, 52.63], [6.56, 7.72, 51.65], [1.08, 8.9, 49.99], [1.09, 6.56, 49.96], [6.55, 10.34, 46.69], [6.57, 8.01, 46.67], [1.08, 9.19, 45.01], [1.08, 6.51, 44.03], [6.56, 9.18, 42.99], [6.56, 6.51, 42.01], [1.08, 7.68, 40.36], [1.09, 10.69, 40.33], [6.55, 9.13, 37.06], [6.57, 6.8, 37.03], [1.08, 7.97, 35.37], [1.1, 10.64, 34.38], [6.56, 7.96, 33.36], [6.58, 10.66, 32.39], [1.06, 6.68, 30.65], [1.14, 9.31, 30.82], [6.55, 0.88, 56.31], [6.57, 3.88, 56.31], [1.08, 5.05, 54.65], [1.08, 2.38, 53.66], [6.56, 5.05, 52.63], [6.56, 2.38, 51.65], [1.08, 3.55, 49.99], [1.09, 1.22, 49.96], [6.55, 5.0, 46.69], [6.57, 2.67, 46.67], [1.08, 3.84, 45.01], [1.08, 1.16, 44.03], [6.56, 3.83, 42.99], [6.56, 1.16, 42.01], [1.08, 2.33, 40.36], [1.09, 5.35, 40.33], [6.55, 3.78, 37.06], [6.57, 1.45, 37.03], [1.08, 2.62, 35.37], [1.07, 5.3, 34.31], [6.57, 2.62, 33.39], [6.54, 5.28, 32.3], [1.08, 1.29, 30.88], [1.05, 3.96, 30.7], [6.55, 11.57, 56.31], [6.57, 14.57, 56.31], [1.08, 15.75, 54.65], [1.08, 13.07, 53.66], [6.56, 15.75, 52.63], [6.56, 13.07, 51.65], [1.08, 14.25, 49.99], [1.09, 11.91, 49.96], [6.55, 15.69, 46.69], [6.57, 13.36, 46.67], [1.08, 14.53, 45.01], [1.08, 11.86, 44.03], [6.56, 14.53, 42.99], [6.56, 11.85, 42.01], [1.08, 13.03, 40.36], [1.09, 16.04, 40.33], [6.55, 14.47, 37.06], [6.57, 12.14, 37.03], [1.08, 13.32, 35.37], [1.1, 15.98, 34.35], [6.56, 13.32, 33.37], [6.56, 15.96, 32.36], [1.06, 11.96, 30.71], [1.02, 14.68, 30.62], [2.9, 6.22, 56.31], [2.92, 9.22, 56.31], [4.73, 10.4, 54.65], [4.74, 7.73, 53.66], [2.91, 10.4, 52.63], [2.91, 7.72, 51.65], [4.73, 8.9, 49.99], [4.74, 6.56, 49.96], [2.9, 10.34, 46.69], [2.92, 8.01, 46.67], [4.74, 9.19, 45.01], [4.74, 6.51, 44.03], [2.91, 9.18, 42.99], [2.91, 6.51, 42.01], [4.73, 7.68, 40.36], [4.74, 10.69, 40.33], [2.9, 9.13, 37.06], [2.92, 6.8, 37.03], [4.74, 7.97, 35.37], [4.74, 10.65, 34.38], [2.91, 7.96, 33.37], [2.92, 10.66, 32.37], [4.67, 6.62, 30.63], [4.76, 9.35, 30.87], [2.9, 0.88, 56.31], [2.92, 3.88, 56.31], [4.73, 5.05, 54.65], [4.74, 2.38, 53.66], [2.91, 5.05, 52.63], [2.91, 2.38, 51.65], [4.73, 3.55, 49.99], [4.74, 1.22, 49.96], [2.9, 5.0, 46.69], [2.92, 2.67, 46.67], [4.74, 3.84, 45.01], [4.74, 1.16, 44.03], [2.91, 3.83, 42.99], [2.91, 1.16, 42.01], [4.73, 2.33, 40.36], [4.74, 5.35, 40.33], [2.9, 3.78, 37.06], [2.92, 1.45, 37.03], [4.74, 2.62, 35.37], [4.72, 5.29, 34.31], [2.91, 2.63, 33.38], [2.88, 5.29, 32.29], [4.81, 1.33, 30.83], [4.73, 3.88, 30.73], [2.9, 11.57, 56.31], [2.92, 14.57, 56.31], [4.73, 15.75, 54.65], [4.74, 13.07, 53.66], [2.91, 15.75, 52.63], [2.91, 13.07, 51.65], [4.73, 14.25, 49.99], [4.74, 11.91, 49.96], [2.9, 15.69, 46.69], [2.92, 13.36, 46.67], [4.74, 14.53, 45.01], [4.74, 11.86, 44.03], [2.91, 14.53, 42.99], [2.91, 11.85, 42.01], [4.73, 13.03, 40.36], [4.74, 16.04, 40.33], [2.9, 14.47, 37.06], [2.92, 12.14, 37.03], [4.74, 13.32, 35.37], [4.73, 15.99, 34.35], [2.91, 13.33, 33.35], [2.92, 15.99, 32.32], [4.74, 11.89, 30.69], [4.71, 14.63, 30.65]], "relaxed_positions_A": [[5.77, 3.57, 7.69], [2.05, 3.3, 7.98], [6.79, 5.76, 8.7], [5.77, 0.45, 9.42], [2.15, 0.1, 9.55], [1.48, 5.23, 10.89], [5.04, 4.83, 11.19], [7.27, 7.41, 11.85], [1.51, 1.92, 12.6], [5.18, 1.63, 12.75], [5.78, 6.74, 14.18], [2.14, 6.45, 14.33], [3.65, 0.96, 15.06], [5.79, 3.49, 15.79], [2.12, 3.2, 15.93], [5.18, 0.29, 17.36], [5.16, 8.02, 17.51], [3.65, 2.53, 18.24], [1.51, 5.06, 18.97], [5.18, 4.77, 19.11], [2.12, 1.86, 20.55], [5.79, 1.57, 20.69], [3.65, 4.1, 21.42], [5.79, 6.63, 22.15], [2.12, 6.34, 22.29], [5.16, 3.48, 23.74], [1.48, 3.24, 23.91], [3.86, 5.66, 24.83], [5.05, 0.11, 25.08], [5.16, 8.03, 25.64], [2.27, 4.96, 26.91], [6.14, 5.12, 27.98], [2.66, 6.98, 28.58], [2.92, 1.97, 28.45], [6.88, 1.47, 27.64], [2.12, 11.59, 7.69], [5.7, 11.32, 7.98], [3.14, 13.78, 8.7], [2.12, 8.47, 9.42], [5.8, 8.12, 9.55], [5.13, 13.25, 10.89], [1.38, 12.85, 11.19], [3.62, 15.43, 11.85], [5.16, 9.94, 12.6], [1.53, 9.65, 12.75], [2.12, 14.76, 14.18], [5.79, 14.47, 14.33], [0.0, 8.98, 15.06], [2.14, 11.51, 15.79], [5.78, 11.22, 15.93], [1.53, 8.31, 17.36], [1.51, 16.04, 17.51], [0.0, 10.55, 18.24], [5.16, 13.08, 18.97], [1.53, 12.79, 19.11], [5.78, 9.88, 20.55], [2.14, 9.59, 20.69], [0.0, 12.12, 21.42], [2.14, 14.65, 22.15], [5.78, 14.36, 22.29], [1.5, 11.5, 23.77], [5.13, 11.26, 23.93], [0.18, 13.71, 24.84], [1.42, 8.1, 25.09], [1.5, 0.03, 25.66], [5.89, 13.06, 26.93], [2.47, 13.13, 27.98], [6.23, 15.1, 28.61], [6.61, 10.05, 28.38], [3.26, 9.43, 27.67], [6.57, 6.21, 56.31], [6.59, 9.21, 56.31], [1.1, 10.38, 54.65], [1.1, 7.71, 53.66], [6.58, 10.38, 52.63], [6.58, 7.71, 51.65], [1.1, 8.88, 49.99], [1.1, 6.55, 49.96], [6.57, 10.33, 46.69], [6.59, 8.0, 46.67], [1.1, 9.17, 45.01], [1.1, 6.49, 44.03], [6.58, 9.16, 42.99], [6.58, 6.49, 42.01], [1.1, 7.66, 40.36], [1.1, 10.68, 40.33], [6.57, 9.11, 37.06], [6.59, 6.78, 37.03], [1.1, 7.95, 35.37], [1.11, 10.63, 34.38], [6.58, 7.94, 33.37], [6.59, 10.64, 32.37], [1.09, 6.65, 30.67], [1.15, 9.28, 30.82], [6.57, 0.86, 56.31], [6.59, 3.86, 56.31], [1.1, 5.04, 54.65], [1.1, 2.36, 53.66], [6.58, 5.03, 52.63], [6.58, 2.36, 51.65], [1.1, 3.53, 49.99], [1.1, 1.2, 49.96], [6.57, 4.98, 46.69], [6.59, 2.65, 46.67], [1.1, 3.82, 45.01], [1.1, 1.15, 44.03], [6.58, 3.82, 42.99], [6.58, 1.14, 42.01], [1.1, 2.32, 40.36], [1.1, 5.33, 40.33], [6.57, 3.76, 37.06], [6.59, 1.43, 37.03], [1.1, 2.6, 35.37], [1.09, 5.28, 34.33], [6.58, 2.61, 33.39], [6.56, 5.27, 32.31], [1.07, 1.25, 30.9], [1.07, 3.97, 30.7], [6.57, 11.56, 56.31], [6.59, 14.55, 56.31], [1.1, 15.73, 54.65], [1.1, 13.06, 53.66], [6.58, 15.73, 52.63], [6.58, 13.06, 51.65], [1.1, 14.23, 49.99], [1.1, 11.89, 49.96], [6.57, 15.68, 46.69], [6.59, 13.34, 46.67], [1.1, 14.52, 45.01], [1.1, 11.84, 44.03], [6.58, 14.51, 42.99], [6.58, 11.84, 42.01], [1.1, 13.01, 40.36], [1.1, 16.02, 40.33], [6.57, 14.46, 37.06], [6.59, 12.13, 37.03], [1.1, 13.3, 35.37], [1.11, 15.96, 34.38], [6.58, 13.3, 33.37], [6.59, 15.94, 32.37], [1.07, 11.96, 30.71], [1.06, 14.67, 30.66], [2.92, 6.21, 56.31], [2.93, 9.21, 56.31], [4.75, 10.38, 54.65], [4.75, 7.71, 53.66], [2.93, 10.38, 52.63], [2.93, 7.71, 51.65], [4.75, 8.88, 49.99], [4.76, 6.55, 49.96], [2.92, 10.33, 46.69], [2.94, 8.0, 46.67], [4.75, 9.17, 45.01], [4.75, 6.49, 44.03], [2.93, 9.16, 42.99], [2.93, 6.49, 42.01], [4.75, 7.66, 40.36], [4.76, 10.68, 40.33], [2.92, 9.11, 37.06], [2.94, 6.78, 37.03], [4.75, 7.95, 35.37], [4.75, 10.63, 34.39], [2.93, 7.95, 33.37], [2.94, 10.64, 32.35], [4.72, 6.59, 30.67], [4.77, 9.31, 30.88], [2.92, 0.86, 56.31], [2.93, 3.86, 56.31], [4.75, 5.04, 54.65], [4.75, 2.36, 53.66], [2.93, 5.03, 52.63], [2.93, 2.36, 51.65], [4.75, 3.53, 49.99], [4.76, 1.2, 49.96], [2.92, 4.98, 46.69], [2.94, 2.65, 46.67], [4.75, 3.82, 45.01], [4.75, 1.15, 44.03], [2.93, 3.82, 42.99], [2.93, 1.14, 42.01], [4.75, 2.32, 40.36], [4.76, 5.33, 40.33], [2.92, 3.76, 37.06], [2.94, 1.43, 37.03], [4.75, 2.6, 35.37], [4.74, 5.27, 34.33], [2.92, 2.61, 33.37], [2.9, 5.27, 32.29], [4.81, 1.29, 30.85], [4.73, 3.89, 30.74], [2.92, 11.56, 56.31], [2.93, 14.55, 56.31], [4.75, 15.73, 54.65], [4.75, 13.06, 53.66], [2.93, 15.73, 52.63], [2.93, 13.06, 51.65], [4.75, 14.23, 49.99], [4.76, 11.89, 49.96], [2.92, 15.68, 46.69], [2.94, 13.34, 46.67], [4.75, 14.52, 45.01], [4.75, 11.84, 44.03], [2.93, 14.51, 42.99], [2.93, 11.84, 42.01], [4.75, 13.01, 40.36], [4.76, 16.02, 40.33], [2.92, 14.46, 37.06], [2.94, 12.13, 37.03], [4.75, 13.3, 35.37], [4.74, 15.97, 34.37], [2.93, 13.31, 33.35], [2.93, 15.97, 32.32], [4.75, 11.89, 30.69], [4.75, 14.61, 30.67]], "largest_force_eV_per_A": 0.064}, "notes_on_the_results": {"warnings": ["In r²SCAN's narrower gaps the two crystals' bands overlap, so charge that passes between them may make the offsets too small.", "The joined cell has rearranged, moving an atom of Bi in Ba₂ZnBi₂ by 1.5 Å, and another search could end elsewhere.", "Alone, the slab of Ba₂ZnBi₂ has rearranged, moving an atom of Zn by 1.7 Å, much as in the joined cell. Its bare levels are that slab's, and the work is measured against it."]}, "run_times": ["structure search with the learned potential PET-MAD and D3 (214 atoms): 379 s on 16 vCPUs (AMD EPYC).", "r²SCAN+rVV10 potentials and edges of a bulk crystal in our DFT code, 2 runs (8 to 10 atoms): 10 to 13 s each on 16 vCPUs (AMD EPYC).", "HSE06 band edges of a bulk crystal in our DFT code, 2 runs (8 to 10 atoms): 9 to 21 s each on 16 vCPUs (AMD EPYC).", "r²SCAN+rVV10 relaxation of a slab in our DFT code, 3 runs (70 to 214 atoms): 80 to 1,456 s each on 16 vCPUs (AMD EPYC).", "r²SCAN+rVV10 single point of a slab in our DFT code (214 atoms): 305 s on 60 vCPUs (AMD EPYC).", "r²SCAN+rVV10 single point of a slab in our DFT code, 2 runs (70 to 144 atoms): 91 to 261 s each on 16 vCPUs (AMD EPYC)."]}